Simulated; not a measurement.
{"formula": "Ni12In3Sb", "space_group": "P4/mmm", "property": "orbital make-up of the electronic states", "method": {"name": "r²SCAN, with Löwdin's projections of the states", "program": "our DFT code", "known_error": "In our tests on 61 crystals, our DFT code and VASP agreed within 0.05 eV on a centre and 1 point on a share nine times in ten, but another choice of orbitals often changes a share by 10 to 60% of itself, and typically moves a centre by 0.1 eV, or by 0.3 for an early metal's d and 0.7 for a metal's p."}, "notes": ["Our DFT code projects the states on free atoms' orbitals, made orthogonal by Löwdin's method, and our own script averages over energy, so counts and shares are approximate.", "A shell's centre is the mean energy of the middle 80% of its filled states, over all its element's atoms, and its marks are the means around their 10% and 90% points. Its count includes its share of the bonds, so a formally empty shell has one too.", "Energies are from the Fermi level, and states are counted down to −12 eV, or −17 for In 5s, In 5p, Sb 5s and Sb 5p. A shell may have gaps between its marks, so its centre is a mean and needn't be a level. Weight in a distant band can pull a mark far out, and the centre too.", "Densities of states are of both spins, and are converged to about 5%, except beside narrow peaks and in dips. Those at the Fermi level are averaged over about 0.1 eV, so beside a steep edge they take in its tail.", "The rest of the states lies in shells that aren't named, such as most elements' outer s, or in no orbital, as between the atoms. Most metals' empty p shells aren't projected on, so their neighbours' counts and shares take in part of that weight.", "These states are calculated without spin–orbit coupling, which would split In 5p and Sb 5p."], "caution": "The crystal's structure or ground state is in some doubt; see the notes after the results.", "values": {"filled_shells": {"Ni 3d": {"electrons_per_atom": 8.9, "centre_eV": -1.78, "lower_mark_eV": -3.4, "upper_mark_eV": -0.7}, "In 5s": {"electrons_per_atom": 1.3, "centre_eV": -6.64, "lower_mark_eV": -9.1, "upper_mark_eV": -2.1}, "In 5p": {"electrons_per_atom": 2.5, "centre_eV": -4.05, "lower_mark_eV": -7.3, "upper_mark_eV": -1.7}, "Sb 5s": {"electrons_per_atom": 1.6, "centre_eV": -10.83, "lower_mark_eV": -12.6, "upper_mark_eV": -3.9}, "Sb 5p": {"electrons_per_atom": 3.5, "centre_eV": -5.34, "lower_mark_eV": -7.5, "upper_mark_eV": -2.5}}, "states_at_the_fermi_level_per_eV_per_atom": 0.65, "mean_states_per_eV_per_atom_in_ranges_from_the_fermi_level": {"−1.5 to 0 eV": 2.19, "−0.3 to 0 eV": 0.67, "0 to 0.3 eV": 0.61, "0 to 1.5 eV": 0.45}, "shares_at_the_fermi_level_percent": {"Ni 3d": 87, "In 5p": 4, "In 5s": 3, "Sb 5p": 1, "the rest": 5}, "states_at_the_fermi_level_per_eV_per_atom_of_its_element": {"Ni 3d": 0.75, "In 5s": 0.093, "In 5p": 0.13, "Sb 5s": 0.022, "Sb 5p": 0.15}}, "structure": {"cell": {"a": 3.692, "c": 14.795}, "sites": [["Ni", "1a", 0, 0, 0], ["Ni", "1b", 0, 0, 0.5], ["Ni", "2g", 0, 0, 0.2518], ["Ni", "4i", 0, 0.5, 0.1251], ["Ni", "4i", 0, 0.5, 0.3769], ["In", "1c", 0.5, 0.5, 0], ["In", "2h", 0.5, 0.5, 0.2499], ["Sb", "1d", 0.5, 0.5, 0.5]], "relaxed_in": "r²SCAN", "starting_structure": "a guess, made by putting other elements into a known structure and scaling its cell"}, "ground_state": {"method": "r²SCAN", "program": "our DFT code", "energy_above_hull_meV_per_atom": 57, "magnetic_order": "antiferromagnetic", "kind_of_order_is_decided_in_this_method": false}, "notes_on_the_results": {"notes": ["Within 1.5 eV of the Fermi level the density of states, per eV and atom and averaged over about 0.1 eV, is highest (3.61) at −1.25 eV. It stays above half of that from −1.58 to −0.58 eV, which reaches beyond those 1.5 eV. Within 1.5 eV of the Fermi level it is lowest (0.31) at +1.40 eV.", "The remaining notes are on the crystal's structure and ground state.", "The magnetic order is undecided, since the lowest states are too close to rank with confidence. DFT often gives a metal weak moments that the real one lacks, so this one's may not be real."]}, "run_times": {"this_property": ["Our DFT code, r²SCAN single point with density of states (32 atoms, 300 k-points, 972-point k-mesh for the density of states, spin-polarised): 6.8 min on 16 vCPUs (Intel Xeon)."]}}